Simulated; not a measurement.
{"material": "R-3m Sb₂Te₂Se(0001) on R-3m GeSb₂Te₄(0001)", "family": "junctions of semiconductors and insulators", "design": {"substrate": "GeSb2Te4", "film": "Sb2Te2Se", "fit": 1}, "method": "One abrupt interface between two stoichiometric slabs in vacuum, at 0 K, with the film strained to the substrate. Indices are on the axes of each space group's standard setting. Each crystal was relaxed beforehand in r²SCAN+rVV10 in VASP. The learned potential PET-MAD ranked its faces and endings, and with D3 chose the arrangement, and but for magnetic metals and some other magnets set the film's thinning and inner displacements and each slab's far face, which DFT holds as they are. r²SCAN+rVV10 in our DFT code (PAW, 480 eV, dipole correction) relaxed up to 6 Å on each side of the interface, and the same atoms of each slab alone, for up to three pairs of endings. The values are those of the pair with the highest work of separation less the cost of its two cuts, which is the potential's less what the bare slabs gain in DFT. Band edges are those of the unstrained bulk crystals in HSE06, plus any spin–orbit shift, lined up by the atoms' potentials in each slab's middle, and followed to the interface along any field there. The spin–orbit shifts of GeSb₂Te₄ and Sb₂Te₂Se are HSE06's own, on that build. They're how far the whole zone's edges move, against the mean potential, when the coupling is turned on.", "check_against_measurements": {"summary": "The valence offsets were compared with published measurements on 103 pairs, whatever face was measured, and the conduction offsets on 40, many of them derived from measured gaps. They were 0.91 and 0.93 eV off (root mean square). Half of the valence offsets were within 0.38 eV, but 19 missed by over 1 eV, and the worst by 3.9 eV. Sorted afterwards, those with a face that is said to be made neutral by a partly filled plane, or with a warning of a field, did no better than predicting no change, and those with a gap of over 6 eV were about 1.2 eV off. The work and the dipole are unchecked. About a fifth of the library was added after this comparison: most of its magnets, ordered alloys and semimetals, every crystal of over 24 atoms, and those with Pr, Nd or a noble gas.", "properties": {"valence offset": {"bar": "missed, with a mean error in a change of 0.92 eV, against a bar of 0.35 and 1.76 for predicting no change", "least_change_taken_as_resolved": "0.95 eV"}, "conduction offset": {"bar": "missed, with a mean error in a change of 0.70 eV, against a bar of 0.35 and 1.42 for predicting no change", "least_change_taken_as_resolved": "0.95 eV"}}}, "known_limit": "Our DFT code often warns that a k-mesh, which is shifted off Γ, lacks the crystal's symmetry. For 107 bulk crystals with that warning, the HSE06 gaps were within 0.1 eV of VASP's. Its effect on the slabs is untested.", "warnings": ["GeSb₂Te₄ is a small ordered cell, which stands for a crystal whose mixed atoms are usually disordered. Its gap and band edges may differ from a random one's by a few tenths of an eV.", "Nothing tests how far the two crystals would react in time, or whether this interface could be grown. Other faces, endings or oxygen contents can give very different values."], "caution": "Some of these results are doubtful; see the notes after them.", "substrate": {"formula": "GeSb2Te4", "space_group": "R-3m", "lattice_lengths_A": [4.26, 4.26, 41.25], "face": "(0001)", "cells_in_the_ending": 1, "outer_planes_before_relaxing": "Te, Sb at 1.7 Å", "on_the_relaxed_bare_face": "each element's outermost atom lies at a depth of 0.0 Å for Te, 1.7 Å for Sb and 5.4 Å for Ge", "hse06_gap_eV": 0.12, "r2scan_rvv10_gap_without_spin_orbit_coupling_eV": 0.31, "spin_orbit_coupling_included": true, "bare_ionisation_energy_eV": 4.6, "bare_electron_affinity_eV": 4.48}, "film": {"formula": "Sb2Te2Se", "space_group": "R-3m", "lattice_lengths_A": [4.199, 4.199, 30.421], "face": "(0001)", "cells_in_the_ending": 1, "outer_planes_before_relaxing": "Te, Sb at 1.7 Å", "on_the_relaxed_bare_face": "each element's outermost atom lies at a depth of 0.0 Å for Te, 1.7 Å for Sb and 3.5 Å for Se", "note": "The lattice lengths are the unstrained crystal's, and the bare levels the strained film's.", "hse06_gap_eV": null, "r2scan_rvv10_gap_without_spin_orbit_coupling_eV": 0.17, "spin_orbit_coupling_included": true, "bare_ionisation_energy_eV": null, "bare_electron_affinity_eV": null}, "fit": "1 cell of Sb₂Te₂Se(0001) on 1 of GeSb₂Te₄(0001), with [11-20] along [1-210], in 15.7 Å² and 29 atoms; the film is strained by +1.5% and +1.5% in the plane and −1.3% along its normal", "values": {"valence_offset_eV": null, "conduction_offset_eV": null, "work_of_separation_J_per_m2": 0.34, "shortest_distance_across_A": 3.91, "interface_dipole_eV": 0.03, "alignment": null}, "standard_errors": {}, "definitions": {"valence_offset_eV": "The film's valence edge less the substrate's.", "conduction_offset_eV": "The film's conduction edge less the substrate's.", "work_of_separation_J_per_m2": "The energy to part the interface into two relaxed slabs, with the film still strained.", "shortest_distance_across_A": "The shortest distance between an atom of the substrate and one of the film.", "interface_dipole_eV": "How far joining raises the film's levels against the substrate's, from where a common vacuum level puts them."}, "search": ["the learned potential PET-MAD, with D3's dispersion, relaxed 32 placings, and has a work of separation of 0.33 J/m² for this one", "GeSb₂Te₄ ends, before relaxing and in one cell of its face, in Te, Sb at 1.7 Å", "Sb₂Te₂Se ends, before relaxing and in one cell of its face, in Te, Sb at 1.7 Å"], "other_endings": [], "bonding": "shortest distance across 3.91 Å (Te–Te, the film's atom first); contacts within 1.17 times their covalent radii and 0.7 Å of both atoms' shortest: none", "structure": {"cell_A": [[4.26, 0.0, 0.0], [-2.13, 3.689, 0.0], [0.0, 0.0, 69.12]], "symbols": "Te Sb Te Ge Te Sb Te Te Sb Te Ge Te Sb Te Te Sb Se Sb Te Te Sb Se Sb Te Te Sb Se Sb Te", "substrate_atoms": 14, "positions_from_the_learned_potential_A": [[0.0, 2.46, 7.29], [2.14, 1.23, 8.99], [0.0, 0.0, 11.0], [-0.0, 2.46, 12.65], [2.13, 1.23, 14.34], [2.13, 3.69, 16.35], [-0.0, 2.46, 18.05], [2.13, 1.23, 21.01], [0.0, 0.0, 22.71], [0.0, 2.46, 24.71], [2.13, 1.23, 26.4], [-0.0, 0.01, 28.06], [-0.01, 2.46, 30.08], [2.12, 1.24, 31.77], [2.14, 1.23, 61.83], [0.01, 2.46, 60.14], [-2.12, 3.69, 58.37], [2.14, 1.23, 56.6], [0.01, 2.46, 54.89], [-2.12, 3.69, 51.82], [2.14, 1.23, 50.11], [0.01, 2.46, 48.35], [-2.12, 3.69, 46.59], [2.14, 1.23, 44.88], [0.01, 2.46, 41.82], [-2.12, 3.69, 40.1], [2.14, 1.23, 38.33], [0.0, 2.46, 36.56], [0.0, 0.0, 34.87]], "relaxed_positions_A": [[0.0, 2.46, 7.29], [2.14, 1.23, 8.99], [0.0, 0.0, 11.0], [0.0, 2.46, 12.65], [2.13, 1.23, 14.34], [2.13, 3.69, 16.35], [0.0, 2.46, 18.05], [2.13, 1.23, 21.01], [0.0, 0.0, 22.71], [0.0, 2.46, 24.71], [2.13, 1.23, 26.4], [0.01, -0.01, 28.08], [-0.02, 2.47, 30.09], [2.14, 1.22, 31.79], [2.15, 1.22, 61.81], [0.02, 2.46, 60.11], [-2.11, 3.69, 58.34], [2.14, 1.23, 56.58], [0.01, 2.46, 54.86], [-2.12, 3.68, 51.8], [2.14, 1.23, 50.08], [0.01, 2.46, 48.33], [-2.12, 3.68, 46.57], [2.14, 1.23, 44.86], [0.01, 2.46, 41.79], [-2.12, 3.68, 40.08], [2.14, 1.23, 38.32], [0.01, 2.46, 36.56], [0.0, 0.0, 34.85]], "largest_force_eV_per_A": 0.023}, "notes_on_the_results": {"warnings": ["Spin–orbit coupling may close or invert GeSb₂Te₄'s gap, so its edges may be out by a few tenths of an eV.", "Over the whole zone, and with spin–orbit coupling, HSE06 leaves Sb₂Te₂Se next to no gap, so it has no band edges to line up.", "The comparison with measurements had no search of the whole zone, and took every spin–orbit shift from r²SCAN, so it doesn't test how the edges of GeSb₂Te₄ are found here."], "why_null": "Values of hse06_gap_eV, bare_ionisation_energy_eV, bare_electron_affinity_eV, valence_offset_eV, conduction_offset_eV and alignment that aren't known to be sound are left out."}, "run_times": ["structure search with the learned potential PET-MAD and D3 (29 atoms): 97 s on 16 vCPUs (AMD EPYC).", "r²SCAN+rVV10 potentials and edges of a bulk crystal in our DFT code, 2 runs (5 to 7 atoms): 9 to 18 s each on 16 vCPUs (AMD EPYC, Intel Xeon).", "HSE06 band edges of a bulk crystal in our DFT code, 2 runs (5 to 7 atoms): 10 to 31 s each on 16 vCPUs (AMD EPYC).", "r²SCAN+rVV10 relaxation of a slab in our DFT code, 3 runs (14 to 29 atoms): 29 to 55 s each on 16 vCPUs (AMD EPYC, Intel Xeon).", "r²SCAN+rVV10 single point of a slab in our DFT code, 3 runs (14 to 29 atoms): 12 to 34 s each on 16 vCPUs (AMD EPYC, Intel Xeon).", "HSE06 band edges of GeSb₂Te₄, at listed points and over the zone, in our DFT code (7 atoms): 35 s on 16 vCPUs (Intel Xeon).", "HSE06 band edges of GeSb₂Te₄ over the zone, without and with spin–orbit coupling, each started from r²SCAN, in our DFT code (7 atoms): 131 s on 16 vCPUs (Intel Xeon).", "HSE06 band edges of Sb₂Te₂Se, at listed points and over the zone, in our DFT code (5 atoms): 17 s on 16 vCPUs (AMD EPYC).", "HSE06 band edges of Sb₂Te₂Se over the zone, without and with spin–orbit coupling, each started from r²SCAN, in our DFT code (5 atoms): 66 s on 16 vCPUs (Intel Xeon)."]}